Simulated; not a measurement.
{"property": "ideal compressive strength", "host": "C", "host_structure": "diamond-cubic", "load": "compression along [1 1 1]", "series": ["Ideal strengths of diamond-cubic C", "The ideal strength of diamond-cubic crystals in compression along [1 1 1]"], "definition": "The crystal is shortened along [1 1 1], which is z, with its atoms and the other five stresses relaxed. The stress and strain along z count as positive in compression. The x axis is along [1 -1 0]. The ideal strength is the first peak of the true stress against the engineering strain, along a path that keeps the cell's periodicity and the symmetry that the load leaves. It is an upper bound for a crystal with no defects, and real ones usually fail far below it.", "method": "r²SCAN, PBEsol and RPBE each relaxed the crystal and followed its own path, in VASP 6.6.1 (a patched build), in a cell of 2 atoms with 21,952 k-points and Gaussian smearing of 0.1 eV. All values are from plane waves to 600 eV and the PAW dataset C_GW_new. Stresses were corrected for the basis's Pulay stress. An optimiser of ours relaxed whatever the load's symmetry leaves free, until what was left should change the stress by about 1% or 0.02 GPa, though a point, even the peak, can be some 6% high where the crystal is about to give way. The highest point was then nudged, within that symmetry, and relaxed again more tightly. A fall of under 2% or 0.03 GPa isn't counted as a peak. The peak is the highest calculated point, so its strain can be off by half a step, and its stress can be about 2% low. HSE06 is a single point at r²SCAN's peak, on 512 k-points. Its stress is the slope of its energy along that path, with r²SCAN's change to the finer mesh added, so it only estimates its own peak. The runs had no spin, and at the highest stress a start from parallel moments found no lower state. r²SCAN's path was tested near its highest stress, and further back if it was unstable there. The test took the phonons by finite displacements (Phonopy), at the 16 wavevectors of a supercell of 32 atoms with 250 k-points, and long waves in every direction from the elastic constants under that stress. It misses instabilities at other wavevectors, and any that has healed by that strain. Wavevectors are in the conventional cell's reciprocal vectors. Gaps are those on the k-mesh. There is no spin–orbit coupling, zero-point motion or temperature.", "known_errors": "Values of this sort haven't been checked against measurements. In a sample of cases, a finer k-mesh with less smearing moved most peaks by under 1%, but several metals' by up to 7%. Where a curve pauses, the mesh can also decide whether that pause counts as the first peak, and so change the value severalfold. Single points in a second code, our DFT code, on the same structures gave most peak stresses within 2%, and all over 1 GPa within 6%. Where PBEsol's peak was estimated in the same way as HSE06's, as a test, it missed that functional's own by 1% at the median, but by over 10% in a few cases.", "peak_stress_GPa": {"r2SCAN": 549.2, "PBEsol": 520.4, "RPBE": 497.7, "HSE06": 559.0}, "agreement": "The methods span 61.3 GPa, or 12% of their mean size.", "strain_at_the_peak_percent": {"r2SCAN": 27.2, "PBEsol": 26.7, "RPBE": 27.1}, "how_the_path_ends": {"r2SCAN, PBEsol and RPBE": "The stress passes through a smooth peak."}, "earlier_instability": "In r²SCAN no tested phonon or long wave is clearly unstable at a strain of 26.0%, where the stress is 99% of its highest.", "peak_stress_over_modulus_under_this_load_r2SCAN": 0.445, "unstrained_crystal": {"space_group": "Fd-3m (227)", "conventional_cell_to_which_the_indices_refer": {"r2SCAN": {"a_ang": 3.558}, "PBEsol": {"a_ang": 3.554}, "RPBE": {"a_ang": 3.588}}, "modulus_under_this_load_from_the_elastic_constants_r2SCAN_GPa": 1235, "the_same_from_a_parabola_through_the_path's_first_three_points_r2SCAN_GPa": 1233, "structure_r2SCAN": {"cell_ang": [[-1.258, -0.726, 2.054], [1.258, -0.726, 2.054], [0.0, 1.453, 2.054]], "atoms_ang": ["C 0.000 0.000 0.000", "C 0.000 0.000 1.541"]}}, "path_r2SCAN": {"columns": ["strain_percent", "stress_GPa", "energy_meV_per_atom", "volume_change_percent", "strain_along_x_percent", "strain_along_y_percent", "the_C–C_bond_that_stretches_most_ang", "gap_eV"], "rows": ["0.0 | 0.04 | 0.0 | 0.0 | 0.0 | 0.0 | 1.541 | 4.36", "0.8 | 10.2 | 1.5 | -0.7 | 0.0 | 0.0 | 1.54 | 4.36", "2.0 | 26.3 | 9.2 | -1.8 | 0.1 | 0.1 | 1.538 | 4.34", "4.0 | 55.7 | 38.1 | -3.6 | 0.2 | 0.2 | 1.535 | 4.24", "6.0 | 88.2 | 89.0 | -5.3 | 0.4 | 0.4 | 1.532 | 4.02", "8.0 | 123.8 | 164.3 | -7.0 | 0.5 | 0.5 | 1.528 | 3.63", "10.0 | 162.5 | 266.4 | -8.7 | 0.7 | 0.7 | 1.525 | 3.22", "12.0 | 204.2 | 397.8 | -10.3 | 1.0 | 1.0 | 1.523 | 2.8", "14.0 | 248.9 | 560.9 | -11.8 | 1.3 | 1.3 | 1.521 | 2.37", "16.0 | 296.5 | 758.5 | -13.3 | 1.6 | 1.6 | 1.52 | 1.96", "18.0 | 346.7 | 993.1 | -14.7 | 2.0 | 2.0 | 1.52 | 1.56", "20.0 | 398.7 | 1267.4 | -15.9 | 2.5 | 2.5 | 1.522 | 1.18", "22.0 | 451.5 | 1583.8 | -17.0 | 3.2 | 3.2 | 1.526 | 0.85", "24.0 | 502.0 | 1943.4 | -17.8 | 4.0 | 4.0 | 1.532 | 0.58", "26.0 | 544.9 | 2345.2 | -18.3 | 5.1 | 5.1 | 1.544 | 0.45", "27.2 | 549.2 | 2596.5 | -17.5 | 6.4 | 6.4 | 1.561 | 0.19", "27.7 | 547.6 | 2704.4 | -17.1 | 7.1 | 7.1 | 1.568 | 0.05", "28.0 | 544.8 | 2779.6 | -16.8 | 7.5 | 7.5 | 1.574 | 0.0", "28.5 | 538.7 | 2890.2 | -16.3 | 8.2 | 8.2 | 1.583 | 0.0", "29.0 | 527.9 | 2999.8 | -15.7 | 9.0 | 9.0 | 1.593 | 0.0", "30.0 | 466.6 | 3207.9 | -12.7 | 11.7 | 11.7 | 1.63 | 0.0"]}, "tests_of_stability_r2SCAN": {"columns": ["strain_percent", "lowest_phonon", "stiffness_of_the_softest_long_wave_GPa"], "rows": ["26.0 | 15.28 THz at q = (0.5, 0.5, 0) | 200.9"]}, "path_PBEsol_strain_percent_and_stress_GPa": "0.0 0.0; 0.8 9.91; 2.0 25.6; 4.0 54.2; 6.0 85.5; 8.0 119.7; 10.0 156.7; 12.0 196.5; 14.0 239.1; 16.0 284.3; 18.0 331.9; 20.0 381.3; 22.0 431.3; 24.0 479.4; 26.0 519.8; 26.7 520.4; 27.3 520.2; 28.0 509.1; 28.5 502.0; 29.0 487.9; 30.0 419.8", "path_RPBE_strain_percent_and_stress_GPa": "0.0 -0.01; 0.8 9.35; 2.0 24.3; 4.0 51.4; 6.0 81.4; 8.0 114.2; 10.0 149.7; 12.0 188.0; 14.0 228.9; 16.0 272.3; 18.0 317.9; 20.0 365.1; 22.0 412.6; 24.0 458.2; 26.0 496.0; 27.1 497.7; 27.6 497.2; 28.0 488.2; 28.5 483.2; 29.0 471.0; 30.0 410.4", "at_the_highest_stress_r2SCAN": {"space_group": "R-3m (166)", "stresses_xx_yy_zz_yz_xz_xy_GPa_tension_positive": [0.47, 0.47, -549.2, 0.0, 0.0, 0.0], "bonds_in_the_cell_with_their_lengths_unstrained_and_here_ang": ["3 C–C: 1.54 to 1.56", "1 C–C: 1.54 to 1.29"], "structure": {"cell_ang": [[-1.339, -0.773, 1.496], [1.339, -0.773, 1.496], [0.0, 1.546, 1.496]], "atoms_ang": ["C 0.000 0.000 -0.082", "C 0.000 0.000 1.204"]}}, "gaps_there_on_HSE06's_mesh_eV": {"HSE06": 1.14, "r2SCAN": 0.42}, "run_times": ["r²SCAN relaxation of the crystal, in VASP (2 atoms): 60 s on 16 vCPUs (AMD EPYC).", "r²SCAN relaxations along the path, in VASP (2 atoms): 676 s on 16 vCPUs (AMD EPYC).", "r²SCAN single point at the peak, and a trial of moments, in VASP (2 atoms): 100 s on 16 vCPUs (AMD EPYC).", "HSE06 single point at the peak, in VASP (2 atoms): 60 s on 32 vCPUs (Intel Xeon).", "r²SCAN single point at the peak, in VASP (2 atoms): 13 s on 16 vCPUs (AMD EPYC).", "r²SCAN phonons and stiffness of the unstrained crystal, in VASP (32 atoms): 606 s on 32 vCPUs (AMD EPYC).", "r²SCAN phonons and stiffness of the strained crystal, in VASP (32 atoms): 717 s on 32 vCPUs (AMD EPYC).", "PBEsol relaxation of the crystal, in VASP (2 atoms): 18 s on 16 vCPUs (AMD EPYC).", "PBEsol relaxations along the path, in VASP (2 atoms): 356 s on 16 vCPUs (AMD EPYC).", "RPBE relaxation of the crystal, in VASP (2 atoms): 20 s on 16 vCPUs (AMD EPYC).", "RPBE relaxations along the path, in VASP (2 atoms): 399 s on 16 vCPUs (AMD EPYC)."]}